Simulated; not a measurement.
{"material": "Pbam PbZrO₃(100) on C2/m BiSe₂(100)", "family": "junctions of semiconductors and insulators", "design": {"substrate": "BiSe2", "film": "PbZrO3", "fit": 1}, "method": "One abrupt interface between two stoichiometric slabs in vacuum, at 0 K, with the film strained to the substrate. Indices are on the axes of each space group's standard setting. Each crystal was relaxed beforehand in r²SCAN+rVV10 in VASP. The learned potential PET-MAD ranked its faces and endings, and with D3 chose the arrangement, and but for magnetic metals and some other magnets set the film's thinning and inner displacements and each slab's far face, which DFT holds as they are. r²SCAN+rVV10 in our DFT code (PAW, 480 eV, dipole correction) relaxed up to 6 Å on each side of the interface, and the same atoms of each slab alone, for up to three pairs of endings. The values are those of the pair with the highest work of separation less the cost of its two cuts, which is the potential's less what the bare slabs gain in DFT. Band edges are those of the unstrained bulk crystals in HSE06, plus any spin–orbit shift, lined up by the atoms' potentials in each slab's middle, and followed to the interface along any field there. The spin–orbit shifts of BiSe₂ and PbZrO₃ are HSE06's own, on that build. They're how far the whole zone's edges move, against the mean potential, when the coupling is turned on.", "check_against_measurements": {"summary": "The valence offsets were compared with published measurements on 103 pairs, whatever face was measured, and the conduction offsets on 40, many of them derived from measured gaps. They were 0.91 and 0.93 eV off (root mean square). Half of the valence offsets were within 0.38 eV, but 19 missed by over 1 eV, and the worst by 3.9 eV. Sorted afterwards, those with a face that is said to be made neutral by a partly filled plane, or with a warning of a field, did no better than predicting no change, and those with a gap of over 6 eV were about 1.2 eV off. The work and the dipole are unchecked. About a fifth of the library was added after this comparison: most of its magnets, ordered alloys and semimetals, every crystal of over 24 atoms, and those with Pr, Nd or a noble gas.", "properties": {"valence offset": {"bar": "missed, with a mean error in a change of 0.92 eV, against a bar of 0.35 and 1.76 for predicting no change", "least_change_taken_as_resolved": "0.95 eV"}, "conduction offset": {"bar": "missed, with a mean error in a change of 0.70 eV, against a bar of 0.35 and 1.42 for predicting no change", "least_change_taken_as_resolved": "0.95 eV"}}}, "known_limit": "Our DFT code often warns that a k-mesh, which is shifted off Γ, lacks the crystal's symmetry. For 107 bulk crystals with that warning, the HSE06 gaps were within 0.1 eV of VASP's. Its effect on the slabs is untested.", "warnings": ["Only those faces of PbZrO₃ that have small cells were tried, so it may have one of lower energy.", "Nothing tests how far the two crystals would react in time, or whether this interface could be grown. Other faces, endings or oxygen contents can give very different values."], "caution": "Some of these results are doubtful; see the notes after them.", "substrate": {"formula": "BiSe2", "space_group": "C2/m", "lattice_lengths_A": [16.756, 4.162, 12.138], "face": "(100)", "cells_in_the_ending": 1, "outer_planes_before_relaxing": "BiSe, Se at 0.7 Å, Bi at 1.3 Å, Se at 1.7 Å", "on_the_relaxed_bare_face": "each element's outermost atom lies at a depth of 0.0 Å for Se and 0.7 Å for Bi", "hse06_gap_eV": 0.7, "r2scan_rvv10_gap_without_spin_orbit_coupling_eV": 1.05, "spin_orbit_coupling_included": true, "bare_ionisation_energy_eV": 5.81, "bare_electron_affinity_eV": 5.11}, "film": {"formula": "PbZrO3", "space_group": "Pbam", "lattice_lengths_A": [5.88, 11.804, 8.193], "face": "(100)", "cells_in_the_ending": 1, "outer_planes_before_relaxing": "O₂, Pb₂Zr₂ at 0.4 Å, O₆ at 1.7 Å, O₂ at 1.9 Å (the cut goes through a plane of Pb₃Zr₄O₃, and leaves it partly filled, with Pb₂Zr₂O)", "on_the_relaxed_bare_face": "each element's outermost atom lies at a depth of 0.0 Å for O, 0.6 Å for Zr and 0.8 Å for Pb", "note": "The lattice lengths are the unstrained crystal's, and the bare levels the strained film's.", "hse06_gap_eV": 3.46, "r2scan_rvv10_gap_without_spin_orbit_coupling_eV": 3.12, "spin_orbit_coupling_included": true, "bare_ionisation_energy_eV": 5.36, "bare_electron_affinity_eV": 1.9}, "fit": "1 cell of PbZrO₃(100) on 2 of BiSe₂(100), with [001] along [010], in 101.0 Å² and 236 atoms; the film is strained by +2.8% and +1.6% in the plane and −1.6% along its normal", "values": {"valence_offset_eV": -1.52, "conduction_offset_eV": 1.24, "work_of_separation_J_per_m2": 0.95, "shortest_distance_across_A": 2.26, "interface_dipole_eV": -1.97, "alignment": "straddling (type I), with the lower conduction edge in BiSe₂ and the higher valence edge in BiSe₂"}, "standard_errors": {}, "definitions": {"valence_offset_eV": "The film's valence edge less the substrate's.", "conduction_offset_eV": "The film's conduction edge less the substrate's.", "work_of_separation_J_per_m2": "The energy to part the interface into two relaxed slabs, with the film still strained.", "shortest_distance_across_A": "The shortest distance between an atom of the substrate and one of the film.", "interface_dipole_eV": "How far joining raises the film's levels against the substrate's, from where a common vacuum level puts them."}, "search": ["the learned potential PET-MAD, with D3's dispersion, relaxed 32 placings of 2 pairs of endings, and has a work of separation of 0.96 J/m² for this one", "BiSe₂ ends, before relaxing and in one cell of its face, in BiSe, Se at 0.7 Å, Bi at 1.3 Å, Se at 1.7 Å", "PbZrO₃ ends, before relaxing and in one cell of its face, in O₂, Pb₂Zr₂ at 0.4 Å, O₆ at 1.7 Å, O₂ at 1.9 Å (the cut goes through a plane of Pb₃Zr₄O₃, and leaves it partly filled, with Pb₂Zr₂O)"], "other_endings": ["in the same DFT with PbZrO₃ ending in PbO₂, PbZr₂ at 0.4 Å, O₆ at 1.7 Å, O₂ at 1.9 Å (the cut goes through a plane of Pb₂Zr₄O₂, and leaves it partly filled, with PbZr₂O₂), which ranks 0.14 J/m² behind: valence offset −1.18 eV, conduction offset +1.57 eV, dipole −1.41 eV and work of separation 0.80 J/m², with a bare ionisation energy of 5.58 eV for PbZrO₃ and O–Bi nearest across (its joined cell's furthest atom, of Se, moved 3.64 Å; less sure, for a rearranged joined cell and a rearranged bare slab)"], "bonding": "shortest distance across 2.26 Å (O–Bi, the film's atom first); contacts within 1.17 times their covalent radii and 0.7 Å of both atoms' shortest: O–Bi 4.0 per nm² at 2.26–2.36 Å, Zr–Se 2.0 per nm² at 2.78 Å, Pb–Se 4.0 per nm² at 2.92–3.11 Å", "structure": {"cell_A": [[8.324, 0.0, 0.0], [0.0, 12.138, 0.0], [0.0, 0.0, 61.44]], "symbols": "Se Bi Se Bi Se Se Se Se Bi Se Bi Se Se Bi Se Bi Se Se Se Se Bi Se Bi Se Se Bi Se Bi Se Se Se Se Bi Se Bi Se Se Bi Se Bi Se Se Se Se Bi Se Bi Se Se Bi Se Bi Se Se Se Se Bi Se Bi Se Se Bi Se Bi Se Se Se Se Bi Se Bi Se Se Bi Se Bi Se Se Se Se Bi Se Bi Se Se Bi Se Bi Se Se Se Se Bi Se Bi Se O O Zr Zr Pb Pb O O O O O O O O O Pb Pb O Zr Zr Zr Zr O Pb Pb O O O O O O O O O O Pb Pb O Zr Zr Zr Zr O Pb Pb O O O O O O O O O O Pb Pb O Zr Zr Zr Zr O Pb Pb O O O O O O O O O O Pb Pb O Zr Zr Zr Zr O Pb Pb O O O O O O O O O O Pb Pb O Zr Zr Zr Zr O Pb Pb O O O O O O O O O O Pb Pb O Zr Zr Zr Zr O Pb Pb O O O O O O O O O Pb Pb Zr Zr O O", "substrate_atoms": 96, "positions_from_the_learned_potential_A": [[0.02, 0.5, 6.86], [1.55, 4.27, 7.6], [2.45, 6.6, 8.07], [2.11, 12.07, 8.65], [4.18, 9.94, 8.82], [7.75, 4.07, 9.47], [4.18, 1.92, 10.46], [0.01, 8.91, 10.97], [2.1, 6.9, 11.35], [2.04, 11.71, 12.05], [2.08, 2.25, 12.59], [0.0, 5.17, 12.74], [2.08, 8.13, 13.82], [4.16, 11.06, 13.97], [0.0, 1.59, 14.55], [0.0, 6.49, 15.13], [2.08, 4.43, 15.47], [2.08, 11.27, 16.13], [2.08, 9.09, 17.09], [2.08, 3.79, 17.75], [0.0, 1.73, 18.09], [4.16, 6.63, 18.68], [0.0, 9.29, 19.25], [2.08, 0.08, 19.4], [0.0, 3.04, 20.48], [2.08, 5.97, 20.63], [2.08, 8.64, 21.2], [2.08, 1.4, 21.79], [4.16, 11.47, 22.13], [0.0, 6.18, 22.78], [4.16, 4.0, 23.75], [0.0, 10.84, 24.4], [2.08, 8.78, 24.74], [2.08, 1.54, 25.33], [2.08, 4.2, 25.9], [0.0, 7.13, 26.05], [2.08, 10.09, 27.13], [4.16, 0.88, 27.29], [0.0, 3.56, 27.9], [8.32, 8.6, 28.41], [2.08, 6.57, 29.26], [2.08, 0.83, 29.31], [2.11, 10.86, 30.34], [2.09, 7.1, 31.59], [8.31, 4.85, 31.19], [4.14, 10.52, 33.32], [6.33, 12.1, 33.09], [2.08, 3.1, 31.65], [4.18, 0.5, 6.86], [5.72, 4.27, 7.6], [6.61, 6.6, 8.07], [6.27, 12.07, 8.65], [0.02, 9.94, 8.82], [3.59, 4.07, 9.47], [0.01, 1.92, 10.46], [4.17, 8.91, 10.97], [6.26, 6.9, 11.35], [6.21, 11.71, 12.05], [6.24, 2.25, 12.59], [4.16, 5.17, 12.74], [6.24, 8.13, 13.82], [8.32, 11.06, 13.97], [4.16, 1.59, 14.55], [4.16, 6.49, 15.13], [6.24, 4.43, 15.47], [6.24, 11.27, 16.13], [6.24, 9.09, 17.09], [6.24, 3.79, 17.75], [4.16, 1.73, 18.09], [8.32, 6.63, 18.68], [4.16, 9.29, 19.25], [6.24, 0.08, 19.4], [4.16, 3.04, 20.48], [6.24, 5.97, 20.63], [6.24, 8.64, 21.2], [6.24, 1.4, 21.79], [8.32, 11.47, 22.13], [4.16, 6.18, 22.78], [8.32, 4.0, 23.75], [4.16, 10.84, 24.4], [6.24, 8.78, 24.74], [6.24, 1.54, 25.33], [6.24, 4.2, 25.9], [4.16, 7.13, 26.05], [6.24, 10.09, 27.13], [8.32, 0.88, 27.29], [4.16, 3.56, 27.9], [4.16, 8.58, 28.41], [6.24, 6.58, 29.3], [6.25, 0.83, 29.31], [6.3, 10.88, 30.36], [6.23, 7.09, 31.63], [4.15, 4.91, 31.17], [8.32, 10.27, 33.29], [1.99, 12.11, 33.02], [6.22, 3.09, 31.66], [0.01, 1.43, 54.58], [4.15, 1.49, 54.51], [2.09, 1.55, 54.0], [6.21, 1.62, 54.02], [8.22, 10.93, 53.85], [4.25, 10.43, 53.79], [1.95, 12.02, 53.0], [6.39, 12.1, 53.03], [6.03, 9.38, 52.91], [2.56, 9.24, 52.85], [6.21, 2.96, 52.7], [2.07, 3.0, 52.77], [6.72, 5.96, 52.61], [1.74, 6.21, 52.38], [0.03, 10.48, 51.63], [3.54, 7.5, 51.73], [8.22, 7.35, 53.09], [4.19, 10.95, 51.44], [6.24, 4.58, 51.33], [2.03, 4.49, 51.31], [6.23, 10.47, 51.2], [2.1, 10.56, 51.25], [4.13, 4.77, 51.16], [8.29, 1.44, 50.99], [4.21, 1.51, 50.93], [8.32, 4.06, 50.89], [6.47, 0.1, 50.06], [1.86, 0.04, 50.01], [2.47, 2.92, 49.84], [5.83, 2.92, 49.83], [2.3, 8.92, 49.98], [6.1, 9.06, 49.8], [1.91, 5.79, 49.58], [6.45, 5.8, 49.61], [8.32, 1.76, 48.68], [4.16, 4.4, 48.69], [8.32, 4.55, 48.66], [4.16, 1.08, 48.54], [2.08, 7.5, 48.46], [6.24, 7.5, 48.46], [2.08, 1.43, 48.34], [6.23, 1.43, 48.34], [4.16, 7.14, 48.25], [8.32, 10.63, 48.15], [4.16, 10.47, 48.11], [8.32, 7.83, 48.13], [1.81, 11.92, 47.13], [6.5, 11.91, 47.13], [5.84, 9.01, 46.96], [2.48, 9.01, 46.96], [6.07, 2.95, 46.95], [2.25, 2.94, 46.95], [6.5, 6.12, 46.77], [1.82, 6.12, 46.77], [8.32, 10.2, 45.78], [4.16, 7.55, 45.8], [8.32, 7.41, 45.76], [4.16, 10.88, 45.65], [6.23, 4.46, 45.56], [2.08, 4.46, 45.56], [6.23, 10.52, 45.45], [2.08, 10.52, 45.45], [4.16, 4.81, 45.37], [8.32, 1.33, 45.25], [4.16, 1.48, 45.21], [8.32, 4.13, 45.23], [6.5, 0.05, 44.24], [1.82, 0.04, 44.24], [2.48, 2.95, 44.06], [5.84, 2.95, 44.06], [2.25, 9.01, 44.06], [6.07, 9.01, 44.06], [1.82, 5.84, 43.88], [6.5, 5.84, 43.87], [8.32, 1.76, 42.89], [4.16, 4.4, 42.9], [8.32, 4.55, 42.87], [4.16, 1.08, 42.75], [2.08, 7.5, 42.67], [6.24, 7.5, 42.67], [2.08, 1.43, 42.55], [6.23, 1.43, 42.56], [4.16, 7.14, 42.47], [8.32, 10.63, 42.36], [4.16, 10.47, 42.32], [8.32, 7.83, 42.34], [1.81, 11.92, 41.34], [6.5, 11.91, 41.35], [5.84, 9.01, 41.17], [2.48, 9.01, 41.17], [6.07, 2.95, 41.17], [2.25, 2.94, 41.17], [6.5, 6.12, 40.98], [1.82, 6.12, 40.98], [8.32, 10.2, 39.99], [4.16, 7.55, 40.01], [8.32, 7.41, 39.97], [4.16, 10.88, 39.86], [6.23, 4.46, 39.78], [2.08, 4.46, 39.78], [6.23, 10.52, 39.66], [2.08, 10.52, 39.66], [4.16, 4.81, 39.58], [0.02, 1.29, 39.39], [4.2, 1.51, 39.39], [8.31, 4.18, 39.45], [6.47, 0.03, 38.39], [1.8, 12.11, 38.33], [2.43, 2.91, 38.31], [5.87, 2.93, 38.29], [2.15, 8.94, 38.36], [6.09, 8.97, 38.33], [1.89, 5.73, 38.05], [6.37, 5.73, 38.03], [0.01, 1.8, 37.11], [4.19, 4.57, 37.2], [8.32, 4.54, 37.13], [4.17, 1.18, 36.98], [2.1, 7.5, 36.95], [6.22, 7.53, 36.93], [2.12, 1.47, 36.76], [6.28, 1.47, 36.76], [4.13, 7.09, 36.78], [0.6, 10.47, 36.15], [4.6, 10.66, 36.21], [8.3, 7.51, 36.64], [1.9, 0.02, 35.31], [6.28, 12.11, 35.37], [5.83, 8.84, 35.4], [2.22, 8.88, 35.43], [6.2, 3.03, 35.36], [2.14, 3.02, 35.36], [6.33, 6.12, 35.09], [1.94, 6.09, 35.13], [4.12, 7.67, 34.34], [0.02, 7.3, 34.29], [6.2, 4.44, 34.08], [2.11, 4.43, 34.08], [4.15, 4.75, 33.57], [8.32, 4.75, 33.52]], "relaxed_positions_A": [[0.02, 0.5, 6.86], [1.55, 4.27, 7.6], [2.45, 6.6, 8.07], [2.11, 12.07, 8.65], [4.18, 9.94, 8.82], [7.75, 4.07, 9.47], [4.18, 1.92, 10.46], [0.01, 8.91, 10.97], [2.1, 6.9, 11.35], [2.04, 11.71, 12.05], [2.08, 2.25, 12.59], [0.0, 5.17, 12.74], [2.08, 8.13, 13.82], [4.16, 11.06, 13.97], [0.0, 1.59, 14.55], [0.0, 6.49, 15.13], [2.08, 4.43, 15.47], [2.08, 11.27, 16.13], [2.08, 9.09, 17.09], [2.08, 3.79, 17.75], [0.0, 1.73, 18.09], [4.16, 6.63, 18.68], [0.0, 9.29, 19.25], [2.08, 0.08, 19.4], [0.0, 3.04, 20.48], [2.08, 5.97, 20.63], [2.08, 8.64, 21.2], [2.08, 1.4, 21.79], [4.16, 11.47, 22.13], [0.0, 6.18, 22.78], [4.16, 4.0, 23.75], [0.0, 10.84, 24.4], [2.08, 8.78, 24.74], [2.08, 1.54, 25.33], [2.08, 4.2, 25.9], [0.0, 7.13, 26.05], [2.08, 10.09, 27.13], [4.16, 0.88, 27.29], [-0.0, 3.56, 27.9], [8.32, 8.64, 28.43], [2.08, 6.63, 29.26], [2.08, 0.81, 29.33], [2.04, 10.83, 30.33], [2.11, 7.11, 31.61], [8.32, 4.86, 31.21], [4.13, 10.55, 33.32], [6.33, 12.11, 33.09], [2.09, 3.1, 31.66], [4.18, 0.5, 6.86], [5.72, 4.27, 7.6], [6.61, 6.6, 8.07], [6.27, 12.07, 8.65], [0.02, 9.94, 8.82], [3.59, 4.07, 9.47], [0.01, 1.92, 10.46], [4.17, 8.91, 10.97], [6.26, 6.9, 11.35], [6.21, 11.71, 12.05], [6.24, 2.25, 12.59], [4.16, 5.17, 12.74], [6.24, 8.13, 13.82], [8.32, 11.06, 13.97], [4.16, 1.59, 14.55], [4.16, 6.49, 15.13], [6.24, 4.43, 15.47], [6.24, 11.27, 16.13], [6.24, 9.09, 17.09], [6.24, 3.79, 17.75], [4.16, 1.73, 18.09], [8.32, 6.63, 18.68], [4.16, 9.29, 19.25], [6.24, 0.08, 19.4], [4.16, 3.04, 20.48], [6.24, 5.97, 20.63], [6.24, 8.64, 21.2], [6.24, 1.4, 21.79], [8.32, 11.47, 22.13], [4.16, 6.18, 22.78], [8.32, 4.0, 23.75], [4.16, 10.84, 24.4], [6.24, 8.78, 24.74], [6.24, 1.54, 25.33], [6.24, 4.2, 25.9], [4.16, 7.13, 26.05], [6.24, 10.09, 27.13], [8.32, 0.88, 27.29], [4.16, 3.56, 27.9], [4.16, 8.62, 28.43], [6.24, 6.63, 29.29], [6.24, 0.81, 29.33], [6.25, 10.83, 30.35], [6.23, 7.1, 31.64], [4.17, 4.92, 31.2], [8.31, 10.25, 33.27], [1.96, 12.12, 33.0], [6.23, 3.1, 31.66], [0.02, 1.44, 54.57], [4.16, 1.5, 54.51], [2.1, 1.57, 53.99], [6.22, 1.63, 54.02], [8.23, 10.94, 53.84], [4.26, 10.45, 53.78], [1.95, 12.04, 53.0], [6.39, 12.12, 53.02], [6.04, 9.4, 52.91], [2.56, 9.25, 52.84], [6.21, 2.97, 52.69], [2.08, 3.01, 52.76], [6.72, 5.97, 52.61], [1.74, 6.22, 52.38], [0.03, 10.49, 51.62], [3.55, 7.52, 51.73], [8.23, 7.36, 53.09], [4.19, 10.97, 51.43], [6.24, 4.59, 51.33], [2.04, 4.51, 51.31], [6.24, 10.49, 51.19], [2.11, 10.57, 51.24], [4.14, 4.78, 51.15], [8.3, 1.46, 50.98], [4.22, 1.52, 50.93], [8.33, 4.07, 50.89], [6.48, 0.12, 50.05], [1.87, 0.05, 50.01], [2.48, 2.93, 49.84], [5.84, 2.93, 49.83], [2.31, 8.94, 49.97], [6.11, 9.08, 49.79], [1.91, 5.81, 49.58], [6.45, 5.82, 49.6], [8.33, 1.77, 48.67], [4.16, 4.42, 48.68], [8.33, 4.56, 48.65], [4.16, 1.09, 48.53], [2.09, 7.52, 48.45], [6.24, 7.51, 48.45], [2.09, 1.45, 48.34], [6.24, 1.45, 48.34], [4.16, 7.16, 48.25], [8.32, 10.64, 48.14], [4.17, 10.49, 48.11], [8.33, 7.84, 48.12], [1.82, 11.93, 47.13], [6.51, 11.93, 47.13], [5.84, 9.03, 46.95], [2.49, 9.03, 46.95], [6.07, 2.96, 46.95], [2.25, 2.96, 46.95], [6.51, 6.13, 46.76], [1.82, 6.13, 46.76], [8.33, 10.21, 45.77], [4.16, 7.57, 45.79], [8.33, 7.42, 45.75], [4.16, 10.9, 45.64], [6.24, 4.47, 45.56], [2.09, 4.47, 45.56], [6.24, 10.54, 45.44], [2.09, 10.54, 45.44], [4.16, 4.83, 45.36], [8.33, 1.35, 45.25], [4.16, 1.5, 45.21], [8.33, 4.14, 45.22], [6.5, 0.06, 44.24], [1.82, 0.06, 44.23], [2.49, 2.96, 44.05], [5.84, 2.96, 44.05], [2.26, 9.03, 44.06], [6.07, 9.03, 44.05], [1.82, 5.86, 43.87], [6.51, 5.86, 43.87], [8.33, 1.77, 42.88], [4.16, 4.42, 42.9], [8.33, 4.56, 42.86], [4.16, 1.09, 42.75], [2.09, 7.52, 42.66], [6.24, 7.51, 42.66], [2.09, 1.45, 42.55], [6.24, 1.45, 42.55], [4.16, 7.16, 42.46], [8.32, 10.64, 42.35], [4.17, 10.49, 42.32], [8.33, 7.84, 42.33], [1.82, 11.93, 41.34], [6.51, 11.93, 41.34], [5.84, 9.03, 41.16], [2.49, 9.03, 41.16], [6.07, 2.96, 41.16], [2.25, 2.96, 41.16], [6.51, 6.13, 40.97], [1.82, 6.13, 40.97], [8.33, 10.21, 39.99], [4.16, 7.57, 40.0], [8.33, 7.42, 39.97], [4.16, 10.9, 39.86], [6.24, 4.47, 39.77], [2.09, 4.47, 39.77], [6.24, 10.54, 39.65], [2.09, 10.54, 39.65], [4.16, 4.83, 39.57], [0.02, 1.32, 39.4], [4.21, 1.51, 39.39], [8.32, 4.18, 39.43], [6.48, 0.05, 38.38], [1.8, 12.12, 38.32], [2.45, 2.92, 38.3], [5.87, 2.94, 38.28], [2.17, 8.94, 38.37], [6.09, 8.97, 38.33], [1.88, 5.73, 38.04], [6.38, 5.74, 38.02], [0.01, 1.83, 37.11], [4.2, 4.56, 37.2], [8.33, 4.52, 37.12], [4.18, 1.18, 36.97], [2.11, 7.51, 36.96], [6.24, 7.54, 36.93], [2.13, 1.47, 36.76], [6.29, 1.47, 36.76], [4.14, 7.1, 36.77], [0.59, 10.47, 36.13], [4.58, 10.67, 36.2], [8.31, 7.54, 36.62], [1.88, 0.04, 35.29], [6.29, 12.13, 35.34], [5.83, 8.86, 35.42], [2.25, 8.9, 35.46], [6.21, 3.06, 35.37], [2.15, 3.04, 35.37], [6.34, 6.15, 35.07], [1.96, 6.12, 35.11], [4.13, 7.68, 34.36], [0.04, 7.31, 34.29], [6.22, 4.46, 34.08], [2.12, 4.44, 34.08], [4.16, 4.76, 33.55], [8.33, 4.76, 33.51]], "largest_force_eV_per_A": 0.016}, "notes_on_the_results": {"warnings": ["PbZrO₃'s bare levels, and so the dipole, are those of its partly filled plane, and may be far from a real surface's. So may the line-up, where the crystals hardly bond.", "The joined cell has rearranged, moving an atom of Bi in BiSe₂ by 2.4 Å, and another search could end elsewhere.", "Alone, the slab of BiSe₂ has rearranged, moving an atom of Se by 2.3 Å, much as in the joined cell. Its bare levels are that slab's, and the work is measured against it.", "Alone, the slab of PbZrO₃ has rearranged, moving an atom of Pb by 1.5 Å. Its bare levels are that slab's, and the work is measured against it.", "The comparison with measurements had no search of the whole zone, and took every spin–orbit shift from r²SCAN, so it doesn't test how the edges of BiSe₂ and PbZrO₃ are found here."]}, "run_times": ["structure search with the learned potential PET-MAD and D3 (236 atoms): 898 s on 16 vCPUs (Intel Xeon).", "r²SCAN+rVV10 potentials and edges of a bulk crystal in our DFT code, 2 runs (12 to 40 atoms): 14 to 16 s each on 16 vCPUs (AMD EPYC, Intel Xeon).", "HSE06 band edges of a bulk crystal in our DFT code (12 atoms): 15 s on 16 vCPUs (AMD EPYC).", "HSE06 band edges of a bulk crystal in our DFT code (40 atoms): 50 s on 60 vCPUs (AMD EPYC).", "r²SCAN+rVV10 relaxation of a slab in our DFT code, 5 runs (96 to 236 atoms): 179 to 3,180 s each on 16 vCPUs (Intel Xeon).", "r²SCAN+rVV10 single point of a slab in our DFT code, 2 runs (236 atoms): 383 to 419 s each on 60 vCPUs (Intel Xeon).", "r²SCAN+rVV10 single point of a slab in our DFT code, 3 runs (96 to 140 atoms): 111 to 240 s each on 16 vCPUs (AMD EPYC, Intel Xeon).", "HSE06 band edges of BiSe₂, at listed points and over the zone, in our DFT code (12 atoms): 23 s on 16 vCPUs (AMD EPYC).", "HSE06 band edges of BiSe₂ over the zone, without and with spin–orbit coupling, each started from r²SCAN, in our DFT code (12 atoms): 514 s on 16 vCPUs (Intel Xeon).", "HSE06 band edges of PbZrO₃, at listed points and over the zone, in our DFT code (40 atoms): 43 s on 16 vCPUs (AMD EPYC).", "HSE06 band edges of PbZrO₃ over the zone, without and with spin–orbit coupling, each started from r²SCAN, in our DFT code (40 atoms): 4,002 s on 16 vCPUs (Intel Xeon)."]}